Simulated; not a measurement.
{"material": "Pm-3m KTaO₃(110) on R-3m Bi₂Te₃(0001)", "family": "junctions of semiconductors and insulators", "design": {"substrate": "Bi2Te3", "film": "KTaO3", "fit": 1}, "method": "One abrupt interface between two stoichiometric slabs in vacuum, at 0 K, with the film strained to the substrate. The bulk runs that line the slabs up are on that build too, but HSE06's edges are from an earlier one, and keep the places that they have there against the middle of r²SCAN+rVV10's gap. Indices are on the axes of each space group's standard setting. Each crystal was relaxed beforehand in r²SCAN+rVV10 in VASP. The learned potential PET-MAD ranked its faces and endings, and with D3 chose the arrangement, and but for magnetic metals and some other magnets set the film's thinning and inner displacements and each slab's far face, which DFT at first holds as they are. On earlier builds of our DFT code (PAW, 480 eV, dipole correction), r²SCAN+rVV10 first relaxed up to 6 Å on each side of the interface, and the same atoms of each slab alone, for up to three pairs of endings. The reported pair is the one that then had the highest work of separation less the cost of its two cuts, which is the potential's less what the bare slabs gain in DFT. Our DFT code's own optimiser moved every atom of the film, in the joined cell and alone, and the substrate's outer layers in the joined cell. The bare substrate stayed as it was. Band edges are those of the unstrained bulk crystals in HSE06, plus any spin–orbit shift, lined up by the atoms' potentials in each slab's middle, and followed to the interface along any field there. The spin–orbit shifts of Bi₂Te₃ are HSE06's own, on that build. They're how far the whole zone's edges move, against the mean potential, when the coupling is turned on. The spin–orbit shifts of KTaO₃ are from r²SCAN in VASP.", "check_against_measurements": {"summary": "The valence offsets were compared with published measurements on 103 pairs, whatever face was measured, and the conduction offsets on 40, many of them derived from measured gaps. They were 0.91 and 0.93 eV off (root mean square). Half of the valence offsets were within 0.38 eV, but 19 missed by over 1 eV, and the worst by 3.9 eV. Sorted afterwards, those with a face that is said to be made neutral by a partly filled plane, or with a warning of a field, did no better than predicting no change, and those with a gap of over 6 eV were about 1.2 eV off. The work and the dipole are unchecked. About a fifth of the library was added after this comparison: most of its magnets, ordered alloys and semimetals, every crystal of over 24 atoms, and those with Pr, Nd or a noble gas.", "properties": {"valence offset": {"bar": "missed, with a mean error in a change of 0.92 eV, against a bar of 0.35 and 1.76 for predicting no change", "least_change_taken_as_resolved": "0.95 eV"}, "conduction offset": {"bar": "missed, with a mean error in a change of 0.70 eV, against a bar of 0.35 and 1.42 for predicting no change", "least_change_taken_as_resolved": "0.95 eV"}}}, "known_limit": "Our DFT code often warns that a k-mesh, which is shifted off Γ, lacks the crystal's symmetry. For 107 bulk crystals with that warning, the HSE06 gaps were within 0.1 eV of VASP's. Its effect on the slabs is untested.", "warnings": ["Nothing tests how far the two crystals would react in time, or whether this interface could be grown. Other faces, endings or oxygen contents can give very different values."], "caution": "Some of these results are doubtful; see the notes after them.", "substrate": {"formula": "Bi2Te3", "space_group": "R-3m", "lattice_lengths_A": [4.393, 4.393, 31.582], "face": "(0001)", "cells_in_the_ending": 1, "outer_planes_before_relaxing": "Te, Bi at 1.7 Å", "on_the_relaxed_bare_face": "each element's outermost atom lies at a depth of 0.0 Å for Te and 1.7 Å for Bi", "hse06_gap_eV": 0.08, "r2scan_rvv10_gap_without_spin_orbit_coupling_eV": 0.72, "spin_orbit_coupling_included": true, "bare_ionisation_energy_eV": 5.3, "bare_electron_affinity_eV": 5.22}, "film": {"formula": "KTaO3", "space_group": "Pm-3m", "lattice_lengths_A": [3.982, 3.982, 3.982], "face": "(110)", "cells_in_the_ending": 1, "outer_planes_before_relaxing": "O, KTaO at 1.4 Å, O₂ at 2.8 Å (the cut goes through a plane of O₂, and leaves it partly filled, with O)", "on_the_relaxed_bare_face": "each element's outermost atom lies at a depth of 0.0 Å for K, 0.6 Å for O and 2.0 Å for Ta", "note": "The lattice lengths are the unstrained crystal's, and the bare levels the strained film's.", "hse06_gap_eV": 3.43, "r2scan_rvv10_gap_without_spin_orbit_coupling_eV": 2.64, "spin_orbit_coupling_included": true, "bare_ionisation_energy_eV": 5.98, "bare_electron_affinity_eV": 2.55}, "fit": "4 cells of KTaO₃(110) on 5 of Bi₂Te₃(0001), with [001] along [10-10], in 83.6 Å² and 215 atoms; the film is strained by −2.5% and −4.5% in the plane, and started at +3.2% along its normal", "values": {"valence_offset_eV": -1.41, "conduction_offset_eV": 1.94, "work_of_separation_J_per_m2": 0.21, "shortest_distance_across_A": 3.25, "interface_dipole_eV": -0.74, "alignment": "straddling (type I), with the lower conduction edge in Bi₂Te₃ and the higher valence edge in Bi₂Te₃"}, "standard_errors": {}, "definitions": {"valence_offset_eV": "The film's valence edge less the substrate's.", "conduction_offset_eV": "The film's conduction edge less the substrate's.", "work_of_separation_J_per_m2": "The energy to part the interface into two relaxed slabs, with the film still strained.", "shortest_distance_across_A": "The shortest distance between an atom of the substrate and one of the film.", "interface_dipole_eV": "How far joining raises the film's levels against the substrate's, from where a common vacuum level puts them."}, "search": ["the learned potential PET-MAD, with D3's dispersion, relaxed 32 placings, and has a work of separation of 0.45 J/m² for this one", "Bi₂Te₃ ends, before relaxing and in one cell of its face, in Te, Bi at 1.7 Å", "KTaO₃ ends, before relaxing and in one cell of its face, in O, KTaO at 1.4 Å, O₂ at 2.8 Å (the cut goes through a plane of O₂, and leaves it partly filled, with O)"], "other_endings": [], "bonding": "shortest distance across 3.25 Å (O–Te, the film's atom first); contacts within 1.17 times their covalent radii and 0.7 Å of both atoms' shortest: K–Te 6.0 per nm² at 3.45–3.91 Å", "structure": {"cell_A": [[0.0, 7.609, 0.0], [-10.983, -3.805, 0.0], [0.0, 0.0, 67.2]], "symbols": "Te Bi Te Bi Te Te Bi Te Bi Te Te Bi Te Bi Te Te Bi Te Bi Te Te Bi Te Bi Te Te Bi Te Bi Te Te Bi Te Bi Te Te Bi Te Bi Te Te Bi Te Bi Te Te Bi Te Bi Te Te Bi Te Bi Te Te Bi Te Bi Te Te Bi Te Bi Te Te Bi Te Bi Te Te Bi Te Bi Te O K Ta O O O K Ta O O O K Ta O O O K Ta O O O K Ta O O O K Ta O O O K Ta O O O K Ta O O O K Ta O O O K Ta O O O K Ta O O O K Ta O O O K Ta O O O K Ta O O O K Ta O O O K Ta O O O K Ta O O O K Ta O O O K Ta O O O K Ta O O O K Ta O O O K Ta O O O K Ta O O O K Ta O O O K Ta O O O K Ta O O O K Ta O O O K Ta O O", "substrate_atoms": 75, "positions_from_the_learned_potential_A": [[-8.78, 0.0, 7.46], [-6.58, 1.27, 9.17], [-8.78, 2.54, 11.23], [-8.79, 0.0, 13.27], [-6.59, 1.27, 14.99], [-8.79, 2.54, 18.0], [-6.59, 3.8, 19.72], [-6.59, 1.27, 21.76], [-8.79, 2.54, 23.79], [-6.59, 3.8, 25.51], [-6.59, 1.27, 28.53], [-8.79, 2.54, 30.25], [-8.79, 0.01, 32.33], [-6.59, 1.23, 34.32], [-8.77, 2.54, 35.99], [-4.39, 0.0, 7.46], [-2.19, 1.27, 9.17], [-4.39, 2.54, 11.23], [-4.39, 0.0, 13.27], [-2.2, 1.27, 14.99], [-4.39, 2.54, 18.0], [-2.2, 3.8, 19.72], [-2.2, 1.27, 21.76], [-4.39, 2.54, 23.79], [-2.2, 3.8, 25.51], [-2.2, 1.27, 28.53], [-4.39, 2.54, 30.25], [-4.39, -0.01, 32.31], [-2.19, 1.28, 34.29], [-4.38, 2.52, 36.01], [-6.58, 3.81, 7.46], [-4.39, 5.08, 9.17], [-6.59, -1.26, 11.23], [-6.59, 3.8, 13.27], [-4.39, 5.07, 14.99], [-6.59, -1.27, 18.0], [-4.39, -0.0, 19.72], [-4.39, 5.07, 21.76], [-6.59, -1.27, 23.79], [-4.39, -0.0, 25.51], [-4.39, 5.07, 28.53], [-6.59, -1.27, 30.25], [-6.6, 3.79, 32.33], [-4.42, 5.09, 34.35], [-6.64, -1.27, 36.14], [-10.98, -3.8, 7.46], [-8.78, -2.53, 9.17], [-10.98, -1.26, 11.23], [-10.98, -3.8, 13.27], [-8.79, -2.54, 14.99], [-10.98, -1.27, 18.0], [-8.79, -0.0, 19.72], [-8.79, -2.54, 21.76], [-10.98, -1.27, 23.79], [-8.79, -0.0, 25.51], [-8.79, -2.54, 28.53], [-0.0, 2.54, 30.25], [-10.98, 3.8, 32.31], [-8.8, -2.49, 34.32], [-0.02, 2.53, 36.07], [-2.19, 3.81, 7.46], [-10.98, 1.27, 9.17], [-2.19, 6.34, 11.23], [-2.2, 3.8, 13.27], [-0.0, 5.07, 14.99], [-2.2, 6.34, 18.0], [-0.0, 7.61, 19.72], [-0.0, 5.07, 21.76], [-2.2, 6.34, 23.79], [-0.0, 7.61, 25.51], [-10.98, 1.27, 28.53], [-2.2, 6.34, 30.25], [-2.22, 3.82, 32.34], [-0.02, 5.05, 34.33], [-2.19, 6.34, 36.05], [-5.15, 2.52, 59.74], [-9.03, 4.42, 59.25], [-6.15, 2.53, 58.22], [-6.59, 4.43, 58.42], [-7.77, 2.52, 56.97], [-4.94, 2.53, 56.86], [-6.24, 4.42, 55.4], [-8.92, 2.53, 55.42], [-9.09, 4.43, 55.44], [-4.85, 2.52, 54.02], [-7.62, 2.52, 54.03], [-8.98, 4.43, 52.52], [-6.23, 2.53, 52.46], [-6.25, 4.42, 52.64], [-7.6, 2.52, 51.11], [-4.87, 2.52, 51.12], [-6.23, 4.43, 49.61], [-8.97, 2.53, 49.55], [-8.99, 4.42, 49.73], [-4.85, 2.52, 48.2], [-7.62, 2.52, 48.21], [-8.98, 4.43, 46.7], [-6.23, 2.53, 46.64], [-6.25, 4.42, 46.83], [-7.62, 2.52, 45.26], [-4.9, 2.52, 45.29], [-6.22, 4.43, 43.83], [-8.89, 2.52, 43.74], [-9.07, 4.43, 43.92], [-4.92, 2.53, 42.41], [-7.63, 2.52, 42.4], [-8.84, 4.45, 38.91], [-6.05, 2.53, 40.96], [-6.59, 4.42, 40.7], [-4.89, 2.53, 39.58], [-10.64, -1.28, 59.74], [-3.54, 4.42, 59.25], [-0.66, 2.53, 58.22], [-1.09, 4.43, 58.42], [-2.28, 2.52, 56.97], [-10.43, -1.28, 56.86], [-0.75, 4.42, 55.4], [-3.43, 2.53, 55.42], [-3.6, 4.43, 55.44], [-10.34, -1.28, 54.02], [-2.12, 2.52, 54.03], [-3.49, 4.43, 52.52], [-0.74, 2.53, 52.46], [-0.76, 4.42, 52.64], [-2.11, 2.52, 51.11], [-10.36, -1.28, 51.12], [-0.74, 4.43, 49.61], [-3.48, 2.53, 49.55], [-3.5, 4.42, 49.73], [-10.34, -1.28, 48.2], [-2.12, 2.52, 48.21], [-3.49, 4.43, 46.7], [-0.74, 2.53, 46.64], [-0.76, 4.42, 46.83], [-2.13, 2.52, 45.26], [-10.39, -1.28, 45.29], [-0.73, 4.42, 43.82], [-3.4, 2.52, 43.74], [-3.58, 4.43, 43.92], [-10.41, -1.28, 42.41], [-2.14, 2.52, 42.39], [-3.36, 4.43, 38.88], [-0.56, 2.53, 40.96], [-1.09, 4.43, 40.71], [-10.39, -1.28, 39.57], [-5.15, -1.28, 59.74], [-9.03, 0.62, 59.25], [-6.15, -1.28, 58.22], [-6.59, 0.62, 58.42], [-7.77, -1.28, 56.97], [-4.94, -1.28, 56.86], [-6.24, 0.62, 55.4], [-8.92, -1.28, 55.42], [-9.09, 0.62, 55.44], [-4.85, -1.28, 54.02], [-7.62, -1.28, 54.03], [-8.98, 0.63, 52.52], [-6.23, -1.28, 52.46], [-6.25, 0.62, 52.64], [-7.6, -1.28, 51.11], [-4.87, -1.28, 51.12], [-6.23, 0.63, 49.61], [-8.97, -1.28, 49.55], [-8.99, 0.62, 49.73], [-4.85, -1.28, 48.2], [-7.62, -1.28, 48.21], [-8.98, 0.63, 46.7], [-6.23, -1.28, 46.64], [-6.25, 0.62, 46.83], [-7.63, -1.28, 45.27], [-4.9, -1.28, 45.29], [-6.22, 0.62, 43.83], [-8.89, -1.28, 43.74], [-9.07, 0.62, 43.92], [-4.91, -1.28, 42.39], [-7.62, -1.28, 42.39], [-8.84, 0.6, 38.9], [-6.05, -1.28, 40.94], [-6.59, 0.62, 40.7], [-4.92, -1.29, 39.54], [-10.64, 2.52, 59.74], [-3.54, 0.62, 59.25], [-0.66, 6.33, 58.22], [-1.09, 0.62, 58.42], [-2.28, 6.33, 56.97], [-10.43, 2.53, 56.86], [-0.75, 0.62, 55.4], [-3.43, 6.33, 55.42], [-3.6, 0.62, 55.44], [-10.34, 2.52, 54.02], [-2.12, 6.33, 54.03], [-3.49, 0.63, 52.52], [-0.74, 6.33, 52.46], [-0.76, 0.62, 52.64], [-2.11, 6.33, 51.11], [-10.36, 2.52, 51.12], [-0.74, 0.63, 49.61], [-3.48, 6.33, 49.55], [-3.5, 0.62, 49.73], [-10.34, 2.52, 48.2], [-2.12, 6.33, 48.21], [-3.49, 0.63, 46.7], [-0.74, 6.33, 46.64], [-0.76, 0.62, 46.83], [-2.13, 6.33, 45.26], [-10.39, 2.52, 45.29], [-0.73, 0.62, 43.82], [-3.4, 6.33, 43.74], [-3.58, 0.62, 43.92], [-10.4, 2.52, 42.4], [-2.13, 6.33, 42.39], [-3.36, 0.61, 38.91], [-0.55, 6.33, 40.94], [-1.1, 0.62, 40.7], [-10.4, 2.52, 39.54]], "relaxed_positions_A": [[-8.78, 0.0, 7.46], [-6.58, 1.27, 9.17], [-8.78, 2.54, 11.23], [-8.79, -0.0, 13.27], [-6.59, 1.27, 14.99], [-8.79, 2.54, 18.0], [-6.59, 3.8, 19.72], [-6.59, 1.27, 21.76], [-8.79, 2.54, 23.79], [-6.59, 3.8, 25.51], [-6.59, 1.27, 28.53], [-8.79, 2.54, 30.25], [-8.77, -0.01, 32.3], [-6.6, 1.25, 34.4], [-8.79, 2.52, 36.08], [-4.39, 0.0, 7.46], [-2.19, 1.27, 9.17], [-4.39, 2.54, 11.23], [-4.39, -0.0, 13.27], [-2.2, 1.27, 14.99], [-4.39, 2.54, 18.0], [-2.2, 3.8, 19.72], [-2.2, 1.27, 21.76], [-4.39, 2.54, 23.79], [-2.2, 3.8, 25.51], [-2.2, 1.27, 28.53], [-4.39, 2.54, 30.25], [-4.41, -0.01, 32.28], [-2.25, 1.25, 34.29], [-4.37, 2.54, 36.06], [-6.58, 3.81, 7.46], [-4.39, 5.08, 9.17], [-6.59, -1.26, 11.23], [-6.59, 3.8, 13.27], [-4.39, 5.07, 14.99], [-6.59, -1.27, 18.0], [-4.39, -0.0, 19.72], [-4.39, 5.07, 21.76], [-6.59, -1.27, 23.79], [-4.39, -0.0, 25.51], [-4.39, 5.07, 28.53], [-6.59, -1.27, 30.25], [-6.59, 3.79, 32.28], [-4.39, 5.07, 34.34], [-6.61, -1.28, 36.08], [-10.98, -3.8, 7.46], [-8.78, -2.53, 9.17], [-10.98, -1.26, 11.23], [-10.98, -3.8, 13.27], [-8.79, -2.54, 14.99], [-10.98, -1.27, 18.0], [-8.79, -0.0, 19.72], [-8.79, -2.54, 21.76], [-10.98, -1.27, 23.79], [-8.79, -0.0, 25.51], [-8.79, -2.54, 28.53], [0.0, 2.54, 30.25], [-10.98, 3.8, 32.27], [-8.78, -2.54, 34.31], [-0.04, 2.49, 35.97], [-2.19, 3.81, 7.46], [-10.98, 1.27, 9.17], [-2.19, 6.34, 11.23], [-2.2, 3.8, 13.27], [0.0, 5.07, 14.99], [-2.2, 6.34, 18.0], [0.0, 7.61, 19.72], [0.0, 5.07, 21.76], [-2.2, 6.34, 23.79], [0.0, 7.61, 25.51], [-10.98, 1.27, 28.53], [-2.2, 6.34, 30.25], [-2.2, 3.81, 32.3], [0.04, 5.03, 34.31], [-2.16, 6.3, 36.0], [-5.58, 1.88, 59.18], [-9.4, 3.68, 59.79], [-6.69, 1.8, 57.75], [-7.3, 3.68, 57.98], [-8.28, 1.7, 56.37], [-5.51, 1.87, 56.35], [-6.82, 3.68, 54.87], [-9.47, 1.78, 54.91], [-9.63, 3.68, 54.84], [-5.47, 1.76, 53.44], [-8.2, 1.73, 53.5], [-9.55, 3.68, 52.02], [-6.73, 1.78, 52.02], [-6.94, 3.68, 52.06], [-8.21, 1.78, 50.56], [-5.46, 1.8, 50.59], [-6.8, 3.68, 49.13], [-9.49, 1.78, 49.13], [-9.67, 3.68, 49.15], [-5.47, 1.77, 47.67], [-8.22, 1.79, 47.7], [-9.55, 3.68, 46.23], [-6.74, 1.78, 46.24], [-6.93, 3.68, 46.23], [-8.2, 1.76, 44.75], [-5.47, 1.77, 44.82], [-6.83, 3.68, 43.36], [-9.48, 1.77, 43.34], [-9.69, 3.68, 43.39], [-5.51, 1.71, 41.92], [-8.29, 1.81, 41.86], [-9.57, 3.67, 40.25], [-6.68, 1.73, 40.52], [-7.05, 3.68, 40.34], [-5.6, 1.75, 39.07], [-10.98, -2.1, 59.14], [-4.07, 3.68, 57.99], [-1.16, 1.72, 57.76], [-1.53, 3.68, 57.96], [-2.78, 1.82, 56.39], [-11.01, -2.1, 56.33], [-1.33, 3.68, 54.9], [-3.97, 1.77, 54.93], [-4.19, 3.68, 54.86], [-10.96, -2.03, 53.44], [-2.71, 1.75, 53.51], [-4.06, 3.68, 52.04], [-1.25, 1.78, 52.02], [-1.45, 3.68, 52.04], [-2.72, 1.78, 50.56], [-10.96, -2.01, 50.59], [-1.31, 3.68, 49.12], [-4.0, 1.78, 49.13], [-4.16, 3.68, 49.1], [-10.96, -2.04, 47.67], [-2.72, 1.76, 47.7], [-4.06, 3.68, 46.24], [-1.24, 1.78, 46.24], [-1.43, 3.68, 46.28], [-2.71, 1.82, 44.76], [-10.96, -2.01, 44.82], [-1.31, 3.68, 43.36], [-3.98, 1.78, 43.34], [-4.27, 3.68, 43.34], [-11.01, -2.09, 41.93], [-2.79, 1.86, 41.88], [-4.13, 3.66, 40.22], [-1.18, 1.77, 40.51], [-1.6, 3.68, 40.23], [-11.02, -2.13, 39.12], [-5.58, -2.13, 59.18], [-9.63, -0.12, 57.97], [-6.69, -2.05, 57.75], [-7.09, -0.12, 58.02], [-8.28, -1.95, 56.38], [-5.51, -2.12, 56.35], [-6.8, -0.12, 54.9], [-9.47, -2.03, 54.91], [-9.76, -0.12, 54.93], [-5.47, -2.01, 53.44], [-8.2, -1.98, 53.5], [-9.54, -0.12, 52.02], [-6.73, -2.03, 52.02], [-6.91, -0.12, 51.98], [-8.21, -2.03, 50.56], [-5.46, -2.05, 50.59], [-6.8, -0.12, 49.13], [-9.49, -2.03, 49.13], [-9.66, -0.12, 49.12], [-5.47, -2.02, 47.68], [-8.21, -2.04, 47.7], [-9.55, -0.12, 46.24], [-6.74, -2.03, 46.24], [-6.93, -0.12, 46.25], [-8.2, -2.01, 44.76], [-5.47, -2.02, 44.83], [-6.81, -0.12, 43.39], [-9.47, -2.02, 43.34], [-9.7, -0.12, 43.34], [-5.52, -1.96, 41.95], [-8.28, -2.07, 41.88], [-9.55, -0.09, 38.84], [-6.66, -1.99, 40.52], [-7.28, -0.14, 40.24], [-5.51, -2.01, 39.13], [-10.98, 1.85, 59.14], [-4.14, -0.13, 59.61], [-1.16, 5.64, 57.76], [-1.82, -0.12, 58.06], [-2.78, 5.54, 56.39], [-11.01, 1.85, 56.33], [-1.31, -0.12, 54.86], [-3.97, 5.59, 54.93], [-4.22, -0.12, 54.94], [-10.96, 1.78, 53.44], [-2.71, 5.61, 53.51], [-4.05, -0.12, 52.02], [-1.25, 5.58, 52.02], [-1.43, -0.12, 52.0], [-2.72, 5.58, 50.56], [-10.96, 1.76, 50.59], [-1.31, -0.13, 49.13], [-4.0, 5.58, 49.13], [-4.18, -0.12, 49.15], [-10.96, 1.79, 47.67], [-2.72, 5.6, 47.7], [-4.05, -0.12, 46.23], [-1.25, 5.58, 46.24], [-1.44, -0.13, 46.2], [-2.71, 5.54, 44.76], [-10.96, 1.76, 44.82], [-1.34, -0.13, 43.39], [-3.98, 5.58, 43.34], [-4.14, -0.13, 43.4], [-11.01, 1.85, 41.91], [-2.8, 5.5, 41.87], [-3.97, -0.09, 38.71], [-1.2, 5.6, 40.5], [-1.79, -0.11, 40.31], [-11.08, 1.89, 39.08]], "largest_force_eV_per_A": 0.028}, "notes_on_the_results": {"warnings": ["Spin–orbit coupling may close or invert Bi₂Te₃'s gap, so its edges may be out by a few tenths of an eV.", "In the slab of KTaO₃, the elements' potentials have shifted from the bulk's by amounts that differ by 0.44 eV, and their mean places its edges.", "KTaO₃'s bare levels, and so the dipole, are those of its partly filled plane, and may be far from a real surface's. So may the line-up, where the crystals hardly bond.", "The joined cell has rearranged, moving an atom of K in KTaO₃ by 1.7 Å, and another search could end elsewhere.", "The crystals have begun to react or mix, and the values include that. These atoms have lost at least half of their shortest bonds to their own crystal, and are bonded to the other: 2 K of KTaO₃ (from O to Te).", "Alone, the slab of KTaO₃ has rearranged, moving an atom of K by 1.9 Å, much as in the joined cell. Its bare levels are that slab's, and the work is measured against it.", "The film is thin, and has vacuum above it, so one under an electrode could keep more polarisation. Where the cell is wide enough, it may have lost its field by splitting into columns that are polarised in opposite directions, in a pattern that depends on the cell and can differ between the joined cell and the film alone. The comparison with measurements had nearly rigid films, and doesn't test a freed one.", "The comparison with measurements had no search of the whole zone, and took every spin–orbit shift from r²SCAN, so it doesn't test how the edges of Bi₂Te₃ are found here."]}, "run_times": ["structure search with the learned potential PET-MAD and D3 (215 atoms): 1,067 s on 16 vCPUs (AMD EPYC).", "r²SCAN+rVV10 potentials and edges of a bulk crystal in our DFT code, 2 runs (5 atoms): 4 to 7 s each on 16 vCPUs (AMD EPYC).", "HSE06 band edges of a bulk crystal in our DFT code, 2 runs (5 atoms): 6 to 10 s each on 16 vCPUs (AMD EPYC).", "r²SCAN+rVV10 relaxation of a slab in our DFT code, 3 runs (75 to 215 atoms): 39 to 1,579 s each on 16 vCPUs (AMD EPYC).", "r²SCAN+rVV10 single point of a slab in our DFT code, 3 runs (75 to 215 atoms): 59 to 611 s each on 16 vCPUs (AMD EPYC, Intel Xeon).", "r²SCAN+rVV10 single point of a slab in our DFT code, 2 runs (215 atoms): 367 to 663 s each on 32 vCPUs (Intel Xeon).", "r²SCAN+rVV10 single point of a slab in our DFT code, 3 runs (75 to 140 atoms): 56 to 428 s each on 16 vCPUs (Intel Xeon).", "potentials and band edges of a bulk crystal in our DFT code, in r²SCAN+rVV10, 2 runs (5 atoms): 5 to 8 s each on 16 vCPUs (AMD EPYC).", "r²SCAN+rVV10 relaxation of a slab in our DFT code, by its own optimiser, 2 runs (140 to 215 atoms): 511 to 1,736 s each on 32 vCPUs (AMD EPYC, Intel Xeon).", "HSE06 band edges of Bi₂Te₃, at listed points and over the zone, in our DFT code (5 atoms): 14 s on 16 vCPUs (AMD EPYC).", "HSE06 band edges of Bi₂Te₃ over the zone, without and with spin–orbit coupling, each started from r²SCAN, in our DFT code (5 atoms): 174 s on 16 vCPUs (Intel Xeon).", "HSE06 band edges of KTaO₃, at listed points and over the zone, in our DFT code (5 atoms): 18 s on 16 vCPUs (Intel Xeon)."]}